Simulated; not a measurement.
{"formula": "Sr2AgF6", "space_group": "Cmce", "property": "phonon spectrum", "method": {"name": "harmonic phonons by finite displacements in r²SCAN", "program": "The DFT code for the forces and phonopy 4.13 for the interpolation, with our own scripts for the force constants and sums", "known_error": "In our tests of r²SCAN on magnetic insulators, mostly with a U, the highest optical frequency at Γ, without any longitudinal shift, was typically 1% from the measured one and at worst 35% (17 crystals), and the entropy, which lacks the spins' part, up to 22% too low (4)."}, "notes": ["The force constants are from frozen waves at 6 distinct wavevectors, on a superlattice that is at least 11 Å across.", "The LO–TO splitting is from Born charges and ε∞ found by perturbation theory with PBEsol+U, on the crystal as relaxed in PBEsol+U, with a U of 5 eV on Ag, so the longitudinal modes and the highest frequency are less sure than the rest.", "The optical frequencies at Γ are without the shift of the longitudinal modes.", "The sums over the modes are given whether or not the crystal survives to each temperature, and leave out anharmonicity, thermal expansion and the spins' part.", "An instability between the calculated wavevectors could be missed, as could a weak one to a uniform strain.", "The Debye temperature is that of a Debye spectrum with the same mean frequency, and can lie far from the usual one, which rests on the sound waves.", "The dispersion's lines are in the reciprocal axes of the conventional cell, and run from Γ up to the wave that doubles the primitive cell. A point with * is interpolated, which is least sure for the lowest branches, and can make a real mode imaginary. At ζ = 0 the longitudinal modes have their shift for that direction.", "Wavevectors q are in the reciprocal axes of the conventional cell.", "The remaining notes are on the crystal's structure and ground state.", "r²SCAN can choose the wrong magnetic order, or give one to a crystal that really has none."], "caution": "The crystal's structure or ground state is in some doubt; see the notes after the results.", "structure": {"cell": {"a": 16.994, "b": 5.766, "c": 5.763}, "sites": [["Ag", "4a", 0, 0, 0], ["Sr", "8d", 0.3349, 0, 0], ["F", "8e", 0.25, 0.2439, 0.25], ["F", "16g", 0.0849, 0.1859, 0.8136]], "relaxed_in": "r²SCAN", "starting_structure": "a guess, made by putting other elements into another crystal's structure, and relaxing or resizing it with learned potentials"}, "values": {"has_imaginary_modes": false, "highest_frequency_cm-1": 481, "optical_frequencies_at_gamma_cm-1": [68, 75, 76, 78, 96, 97, 106, 116, 117, 120, 122, 134, 140, 149, 149, 164, 168, 180, 181, 188, 188, 190, 193, 198, 208, 209, 210, 215, 220, 231, 237, 238, 243, 260, 262, 264, 276, 278, 291, 295, 298, 328, 334, 339, 341, 411, 415, 416, 436, 440, 448], "highest_longitudinal_frequency_at_gamma_cm-1": 477, "frequencies_at_zone_boundary_cm-1": {"q = (1, 0, 0)": [44, 45, 52, 52, 76, 77, 85, 90, 94, 95, 95, 119, 122, 124, 127, 140, 142, 149, 170, 177, 182, 188, 189, 189, 192, 196, 199, 202, 209, 210, 218, 222, 234, 238, 238, 246, 254, 262, 263, 275, 279, 295, 300, 328, 334, 339, 341, 378, 413, 415, 416, 435, 441, 481], "q = (0, 0, 1/2)": [62, 62, 64, 64, 77, 77, 93, 93, 108, 108, 115, 115, 127, 127, 140, 140, 151, 151, 159, 159, 181, 181, 182, 182, 196, 196, 211, 211, 227, 227, 231, 231, 238, 238, 242, 242, 262, 262, 271, 271, 274, 274, 309, 309, 334, 334, 348, 348, 421, 421, 425, 425, 445, 445], "q = (1/2, 1/2, 0)": [65, 65, 71, 71, 78, 78, 87, 87, 101, 101, 108, 108, 133, 133, 141, 141, 153, 153, 161, 161, 175, 175, 186, 186, 199, 199, 204, 204, 227, 227, 232, 232, 241, 241, 251, 251, 258, 258, 267, 267, 280, 280, 308, 308, 325, 325, 351, 351, 421, 421, 426, 426, 444, 444], "q = (1, 0, 1/2)": [66, 66, 78, 78, 79, 79, 87, 87, 95, 95, 99, 99, 143, 143, 143, 143, 152, 152, 163, 163, 172, 172, 182, 182, 205, 205, 210, 210, 227, 227, 231, 231, 232, 232, 241, 241, 260, 260, 273, 273, 288, 288, 307, 307, 321, 321, 351, 351, 422, 422, 428, 428, 442, 442], "q = (1/2, 1/2, 1/2)": [66, 66, 71, 71, 85, 85, 88, 88, 90, 90, 96, 96, 114, 114, 134, 134, 160, 160, 172, 172, 192, 192, 204, 204, 207, 207, 231, 231, 239, 239, 242, 242, 243, 243, 249, 249, 258, 258, 264, 264, 271, 271, 292, 292, 302, 302, 361, 361, 412, 412, 433, 433, 434, 434]}, "dispersion_cm-1": {"(ζ, 0, 0)": {"ζ = 0": [0, 0, 0, 68, 75, 76, 78, 96, 97, 106, 116, 117, 120, 122, 136, 140, 149, 149, 168, 177, 181, 188, 189, 190, 190, 193, 198, 208, 209, 210, 215, 220, 231, 237, 238, 243, 260, 262, 264, 276, 278, 295, 298, 328, 334, 339, 341, 377, 411, 415, 416, 436, 440, 477], "ζ = 1/2*": [24, 25, 50, 66, 66, 77, 77, 90, 91, 101, 119, 122, 122, 123, 127, 142, 144, 145, 175, 177, 177, 181, 190, 191, 194, 199, 201, 202, 207, 210, 219, 219, 235, 236, 238, 244, 257, 262, 263, 275, 279, 295, 299, 331, 331, 339, 341, 377, 412, 416, 416, 436, 441, 479], "ζ = 1": [44, 45, 52, 52, 76, 77, 85, 90, 94, 95, 95, 119, 122, 124, 127, 140, 142, 149, 170, 177, 182, 188, 189, 189, 192, 196, 199, 202, 209, 210, 218, 222, 234, 238, 238, 246, 254, 262, 263, 275, 279, 295, 300, 328, 334, 339, 341, 378, 413, 415, 416, 435, 441, 481]}, "(0, ζ, 0)": {"ζ = 0": [0, 0, 0, 68, 75, 76, 82, 96, 101, 106, 116, 117, 120, 122, 134, 140, 149, 149, 164, 169, 180, 181, 188, 189, 190, 193, 198, 209, 210, 210, 215, 231, 237, 238, 241, 243, 260, 264, 276, 278, 291, 295, 298, 328, 331, 334, 339, 341, 411, 416, 436, 440, 448, 451], "ζ = 1/2*": [61, 63, 71, 72, 82, 83, 84, 91, 95, 99, 108, 115, 125, 134, 144, 147, 152, 152, 156, 164, 176, 178, 178, 190, 197, 198, 203, 207, 227, 227, 232, 233, 235, 246, 251, 251, 257, 258, 268, 269, 271, 291, 302, 310, 322, 330, 348, 353, 421, 422, 425, 427, 443, 444], "ζ = 1": [44, 45, 52, 52, 76, 77, 85, 90, 94, 95, 95, 119, 122, 124, 127, 140, 142, 149, 170, 177, 182, 188, 189, 189, 192, 196, 199, 202, 209, 210, 218, 222, 234, 238, 238, 246, 254, 262, 263, 275, 279, 295, 300, 328, 334, 339, 341, 378, 413, 415, 416, 435, 441, 481]}, "(0, 0, ζ)": {"ζ = 0": [0, 0, 0, 68, 75, 78, 80, 97, 99, 106, 116, 117, 120, 122, 134, 143, 149, 149, 164, 168, 180, 181, 189, 190, 191, 193, 198, 208, 210, 215, 220, 222, 231, 237, 238, 243, 262, 263, 276, 278, 291, 295, 298, 328, 334, 334, 339, 341, 411, 415, 436, 440, 448, 451], "ζ = 1/4*": [35, 37, 61, 73, 75, 79, 87, 102, 103, 103, 103, 109, 124, 124, 134, 148, 148, 154, 164, 170, 179, 181, 186, 189, 193, 200, 201, 208, 210, 217, 218, 233, 235, 240, 244, 245, 253, 265, 274, 276, 283, 288, 299, 321, 333, 337, 338, 348, 412, 418, 435, 439, 439, 450], "ζ = 1/2": [62, 62, 64, 64, 77, 77, 93, 93, 108, 108, 115, 115, 127, 127, 140, 140, 151, 151, 159, 159, 181, 181, 182, 182, 196, 196, 211, 211, 227, 227, 231, 231, 238, 238, 242, 242, 262, 262, 271, 271, 274, 274, 309, 309, 334, 334, 348, 348, 421, 421, 425, 425, 445, 445]}}, "density_of_states": {"bin_width_cm-1": 25, "percent_of_modes": [0, 1, 7, 10, 7, 6, 6, 9, 9, 11, 8, 5, 4, 4, 2, 0, 4, 6, 0, 0]}, "mean_frequency_cm-1": 218, "mean_frequency_by_element_cm-1": {"Ag": 147, "Sr": 147, "F": 253}, "debye_temperature_of_the_mean_frequency_K": 418, "widest_gap_cm-1": 33, "branch_groups": [{"branches": 48, "range_cm-1": [0, 378], "kinetic_energy_percent": {"F": 64, "Sr": 25, "Ag": 11}}, {"branches": 6, "range_cm-1": [411, 481], "kinetic_energy_percent": {"F": 87, "Ag": 13}}], "zero_point_energy_meV_per_atom": 40.5, "vibrational_free_energy_meV_per_atom": {"50 K": 40, "100 K": 37, "200 K": 22, "298 K": -3, "600 K": -121, "1000 K": -336}, "vibrational_entropy_J_per_K_mol_atoms": {"50 K": 2.6, "100 K": 8.6, "200 K": 20.1, "298 K": 28.6, "600 K": 45.1, "1000 K": 57.6}, "isochoric_heat_capacity_J_per_K_mol_atoms": {"50 K": 5.3, "100 K": 12.7, "200 K": 20.0, "298 K": 22.4, "600 K": 24.3, "1000 K": 24.7}, "isochoric_specific_heat_at_298_K_J_per_g_K": 0.508, "mean_on_site_force_constant_N_per_m": {"Ag": 226, "Sr": 132, "F": 83}, "rms_displacement_along_one_axis_at_298_K_Å": {"Ag": 0.097, "Sr": 0.087, "F": 0.12}, "rms_displacement_along_one_axis_at_0_K_Å": {"Ag": 0.04, "Sr": 0.04, "F": 0.067}, "rms_displacement_by_axis_at_298_K_Å": {"Ag": {"a": 0.081, "b": 0.105, "c": 0.105}, "Sr": {"a": 0.089, "b": 0.086, "c": 0.086}, "F": {"a": 0.122, "b": 0.119, "c": 0.119}}}, "ground_state": {"method": "r²SCAN", "program": "dft", "energy_above_hull_meV_per_atom": 3, "magnetic_order": "ferromagnetic", "kind_of_order_is_decided_in_this_method": false}, "notes_on_the_results": {"notes": ["The zone's boundary is listed only where a wave doubles the cell. The softest mode there has 63% of its kinetic energy on Sr and 37% on F, and moves the atoms mostly along c.", "The forces are those of its calculated ferromagnetic order at 0 K.", "The remaining notes are on the crystal's structure and ground state.", "The magnetic order is undecided, since the lowest states are too close to rank with confidence.", "Without a U, the gap in r²SCAN of a compound with moments on an open d shell can be several times too narrow."]}, "run_times": {"this_property": ["r²SCAN single point, 71 runs (spin-polarised): from 15 s (18 atoms, 96 k-points) to 82 s (36 atoms, 48 k-points) on 16 vCPUs (AMD EPYC), summing to 51 min.", "PBEsol+U single point, 5 runs (18 atoms, spin-polarised): from 9 s (24 k-points, light settings) to 30 s (160 k-points) on 4 vCPUs (AMD EPYC), summing to 73 s.", "PBEsol+U search for the lowest filling of the orbitals, 2 runs (18 atoms, 15 k-points, spin-polarised, light settings): 9 to 37 s each on 4 vCPUs (AMD EPYC).", "PBEsol+U relaxation (18 atoms, 36 k-points, spin-polarised, 5 steps): 12 s on 16 vCPUs (AMD EPYC).", "PBEsol+U single point with band energies, 2 runs (18 atoms, 160 k-points, spin-polarised): 18 s (bands at 25 k-points) and 20 s (bands at 65 k-points) on 16 vCPUs (AMD EPYC).", "PBEsol+U DFPT permittivity and Born charges with their ground state (18 atoms, 75 k-points, further k-points of its own for the field's response, spin-polarised): 42 s on 16 vCPUs (AMD EPYC).", "phonopy, phonon spectrum and thermal properties from given force constants (18 atoms): 9 s on 4 vCPUs (Intel Xeon).", "phonopy, phonon density of states from given force constants (18 atoms): 4 s on 4 vCPUs (Intel Xeon).", "phonopy, phonon dispersion from given force constants (18 atoms): 1 s on 4 vCPUs (Intel Xeon).", "Together these used 14 vCPU-hours."]}}